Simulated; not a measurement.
{"series": "Fe clusters on monolayer MoSe₂", "what_changes": "the number of atoms", "about": "These values are gathered from the members' own records, and the series may have further members that aren't given here. A pair of members is compared in the methods that have both. The methods disagree on it if two put it in opposite orders, each by more than any stated margin, and it's otherwise too close to tell if one is within that margin. Signs are counted likewise. A percentage is null where the mean size is within the margin. Agreement between methods doesn't show that they're right.", "quantities": [{"quantity": "heaped less flat, for the whole cluster (positive if flat is lower), in eV", "methods_and_checks": ["Slab DFT in our DFT code, on the lowest flat and heaped clusters that a search with learned potentials and DFT found. Each semilocal method relaxed those, and any hybrid's or VASP's values are single points. A positive binding is a gain. One that breaks or much stretches a bond of the slab counts as reacted, and is used only where no other was found, or where most clusters react. A cluster is heaped if an atom sits on top of others, or stands over 1.2 Å above one and clearly further from the slab, so an upright one counts. Any other is called flat, and can be tilted, puckered or even three-dimensional. Either may be a saddle. This method missed our own marks against measurements. In r²SCAN+rVV10, dimers' binding on metals had a median error of 47% (0.09 eV; always guessing the measured median gives 34%), too strong in 6 of 14, with the right sign in 10 of 11 changes over 0.1 eV. Lone atoms' binding, nearly all on metals, had a median error of 26% (0.53 eV; always guessing the measured median gives 15%), too strong in 21 of 26, with the right sign in 48 of 62 changes over 0.1 eV. Whether the flat cluster of six is the lower gave the observed wetting in 50 of 59 pairs, and wrongly said 'wets' in 9 and 'does not wet' in 0, while guessing that metals alone are wetted gets 50. No nitride, silica or passivated face was among these. The search can miss a form's lowest cluster, and the slab, its mesh or a sheet's cell can be too small. A search of twice the effort from another seed, on 25 random pairs whose surface mostly stays intact, ended over 0.1 eV lower for 8 of 129 structures and as much higher for 1 (by at most 1.2 eV, or 11% of that one's binding against free atoms). It found 6 forms that the first hadn't, and missed 3. With a denser mesh (and a metal one layer thicker) or a wider sheet, the binding per atom of 12 clusters of four against free atoms moved by at most 0.09 eV (2%). Heaped less flat moved by at most 0.11 eV (10% of its mean size), but for one case whose new search missed the lowest heap, by 2.0 eV."], "members": [{"member": "2 atoms", "note": "Its flat form's atoms differ in height by 1.3 Å, so that form isn't a level layer. A reacted structure lies 2.3 eV lower in r²SCAN+rVV10. Its own record lists doubts.", "r²SCAN+rVV10": 0.03, "PBEsol": 0.16, "rev-vdW-DF2": 0.04, "HSE06+D3(BJ)": -0.01}, {"member": "3 atoms", "note": "Its flat form's atoms differ in height by 1.2 Å, so that form isn't a level layer. A reacted structure lies 3.1 eV lower in r²SCAN+rVV10. Its own record lists doubts.", "r²SCAN+rVV10": -0.04, "PBEsol": -0.06, "rev-vdW-DF2": -0.1}, {"member": "4 atoms", "note": "Its flat form's atoms differ in height by 1.2 Å, so that form isn't a level layer. A reacted structure lies 2.8 eV lower in r²SCAN+rVV10. Its own record lists doubts.", "r²SCAN+rVV10": -0.38, "PBEsol": -0.8, "rev-vdW-DF2": -0.58, "HSE06+D3(BJ)": 0.04}, {"member": "5 atoms", "note": "Its flat form's atoms differ in height by 1.5 Å, so that form isn't a level layer. Its own record lists doubts.", "r²SCAN+rVV10": -0.28, "PBEsol": 0.04}, {"member": "6 atoms", "note": "Its flat form's atoms differ in height by 1.1 Å, so that form isn't a level layer. A reacted structure lies 1.8 eV lower in r²SCAN+rVV10. Its own record lists doubts.", "r²SCAN+rVV10": -1.58, "PBEsol": -1.79, "rev-vdW-DF2": -1.84, "HSE06+D3(BJ)": -0.48}], "agreement": {"margin": 0.05, "all methods": {"on_each_member's_sign": {"agree": 1, "disagree": 0, "too_close_to_tell": 4}, "on_each_pair's_order": {"agree": 8, "disagree": 1, "too_close_to_tell": 1}}, "PBEsol against r²SCAN+rVV10": {"on_each_member's_sign": {"agree": 2, "disagree": 0, "too_close_to_tell": 3}, "on_each_pair's_order": {"agree": 9, "disagree": 1}, "mean_difference": -0.04, "mean_absolute_difference_as_percent_of_the_mean_size": 47.6, "mean_absolute_difference_in_changes_between_members_as_percent_of_their_mean_size": 51.1}, "rev-vdW-DF2 against r²SCAN+rVV10": {"on_each_member's_sign": {"agree": 2, "disagree": 0, "too_close_to_tell": 2}, "on_each_pair's_order": {"agree": 6, "disagree": 0}, "mean_difference": -0.128, "mean_absolute_difference_as_percent_of_the_mean_size": 26.1, "mean_absolute_difference_in_changes_between_members_as_percent_of_their_mean_size": 18.4}, "HSE06+D3(BJ) against r²SCAN+rVV10": {"on_each_member's_sign": {"agree": 1, "disagree": 0, "too_close_to_tell": 2}, "on_each_pair's_order": {"agree": 2, "disagree": 0, "too_close_to_tell": 1}, "mean_difference": 0.493, "mean_absolute_difference_as_percent_of_the_mean_size": 78.4, "mean_absolute_difference_in_changes_between_members_as_percent_of_their_mean_size": 70.8}}}, {"quantity": "binding of the last atom, against a lone adatom, in eV", "methods_and_checks": ["Slab DFT in our DFT code, on the lowest flat and heaped clusters that a search with learned potentials and DFT found. Each semilocal method relaxed those, and any hybrid's or VASP's values are single points. A positive binding is a gain. One that breaks or much stretches a bond of the slab counts as reacted, and is used only where no other was found, or where most clusters react. A cluster is heaped if an atom sits on top of others, or stands over 1.2 Å above one and clearly further from the slab, so an upright one counts. Any other is called flat, and can be tilted, puckered or even three-dimensional. Either may be a saddle. This method missed our own marks against measurements. In r²SCAN+rVV10, dimers' binding on metals had a median error of 47% (0.09 eV; always guessing the measured median gives 34%), too strong in 6 of 14, with the right sign in 10 of 11 changes over 0.1 eV. Lone atoms' binding, nearly all on metals, had a median error of 26% (0.53 eV; always guessing the measured median gives 15%), too strong in 21 of 26, with the right sign in 48 of 62 changes over 0.1 eV. Whether the flat cluster of six is the lower gave the observed wetting in 50 of 59 pairs, and wrongly said 'wets' in 9 and 'does not wet' in 0, while guessing that metals alone are wetted gets 50. No nitride, silica or passivated face was among these. The search can miss a form's lowest cluster, and the slab, its mesh or a sheet's cell can be too small. A search of twice the effort from another seed, on 25 random pairs whose surface mostly stays intact, ended over 0.1 eV lower for 8 of 129 structures and as much higher for 1 (by at most 1.2 eV, or 11% of that one's binding against free atoms). It found 6 forms that the first hadn't, and missed 3. With a denser mesh (and a metal one layer thicker) or a wider sheet, the binding per atom of 12 clusters of four against free atoms moved by at most 0.09 eV (2%). Heaped less flat moved by at most 0.11 eV (10% of its mean size), but for one case whose new search missed the lowest heap, by 2.0 eV."], "members": [{"member": "2 atoms", "note": "Its flat form's atoms differ in height by 1.3 Å, so that form isn't a level layer. A reacted structure lies 2.3 eV lower in r²SCAN+rVV10. Its own record lists doubts.", "r²SCAN+rVV10": 0.34, "PBEsol": 0.27, "rev-vdW-DF2": 0.5, "HSE06+D3(BJ)": 0.64}, {"member": "3 atoms", "note": "Its flat form's atoms differ in height by 1.2 Å, so that form isn't a level layer. A reacted structure lies 3.1 eV lower in r²SCAN+rVV10. Its own record lists doubts.", "r²SCAN+rVV10": 1.31, "PBEsol": 1.5, "rev-vdW-DF2": 1.55}, {"member": "4 atoms", "note": "Its flat form's atoms differ in height by 1.2 Å, so that form isn't a level layer. A reacted structure lies 2.8 eV lower in r²SCAN+rVV10. Its own record lists doubts.", "r²SCAN+rVV10": 1.71, "PBEsol": 1.95, "rev-vdW-DF2": 1.77}, {"member": "5 atoms", "note": "Its flat form's atoms differ in height by 1.5 Å, so that form isn't a level layer. Its own record lists doubts.", "r²SCAN+rVV10": 1.7, "PBEsol": 1.06, "rev-vdW-DF2": 1.34}, {"member": "6 atoms", "note": "Its flat form's atoms differ in height by 1.1 Å, so that form isn't a level layer. A reacted structure lies 1.8 eV lower in r²SCAN+rVV10. Its own record lists doubts.", "r²SCAN+rVV10": 1.98, "PBEsol": 2.41, "rev-vdW-DF2": 2.23}], "agreement": {"margin": 0.05, "all methods": {"on_each_member's_sign": {"agree": 5, "disagree": 0}, "on_each_pair's_order": {"agree": 8, "disagree": 1, "too_close_to_tell": 1}}, "PBEsol against r²SCAN+rVV10": {"on_each_member's_sign": {"agree": 5, "disagree": 0}, "on_each_pair's_order": {"agree": 8, "disagree": 1, "too_close_to_tell": 1}, "mean_difference": 0.03, "mean_absolute_difference_as_percent_of_the_mean_size": 22.3, "mean_absolute_difference_in_changes_between_members_as_percent_of_their_mean_size": 66.6}, "rev-vdW-DF2 against r²SCAN+rVV10": {"on_each_member's_sign": {"agree": 5, "disagree": 0}, "on_each_pair's_order": {"agree": 8, "disagree": 1, "too_close_to_tell": 1}, "mean_difference": 0.07, "mean_absolute_difference_as_percent_of_the_mean_size": 15.2, "mean_absolute_difference_in_changes_between_members_as_percent_of_their_mean_size": 38.0}}}, {"quantity": "energy per atom over the bulk metal, in eV", "methods_and_checks": ["Slab DFT in our DFT code, on the lowest flat and heaped clusters that a search with learned potentials and DFT found. Each semilocal method relaxed those, and any hybrid's or VASP's values are single points. A positive binding is a gain. One that breaks or much stretches a bond of the slab counts as reacted, and is used only where no other was found, or where most clusters react. A cluster is heaped if an atom sits on top of others, or stands over 1.2 Å above one and clearly further from the slab, so an upright one counts. Any other is called flat, and can be tilted, puckered or even three-dimensional. Either may be a saddle. This method missed our own marks against measurements. In r²SCAN+rVV10, dimers' binding on metals had a median error of 47% (0.09 eV; always guessing the measured median gives 34%), too strong in 6 of 14, with the right sign in 10 of 11 changes over 0.1 eV. Lone atoms' binding, nearly all on metals, had a median error of 26% (0.53 eV; always guessing the measured median gives 15%), too strong in 21 of 26, with the right sign in 48 of 62 changes over 0.1 eV. Whether the flat cluster of six is the lower gave the observed wetting in 50 of 59 pairs, and wrongly said 'wets' in 9 and 'does not wet' in 0, while guessing that metals alone are wetted gets 50. No nitride, silica or passivated face was among these. The search can miss a form's lowest cluster, and the slab, its mesh or a sheet's cell can be too small. A search of twice the effort from another seed, on 25 random pairs whose surface mostly stays intact, ended over 0.1 eV lower for 8 of 129 structures and as much higher for 1 (by at most 1.2 eV, or 11% of that one's binding against free atoms). It found 6 forms that the first hadn't, and missed 3. With a denser mesh (and a metal one layer thicker) or a wider sheet, the binding per atom of 12 clusters of four against free atoms moved by at most 0.09 eV (2%). Heaped less flat moved by at most 0.11 eV (10% of its mean size), but for one case whose new search missed the lowest heap, by 2.0 eV."], "members": [{"member": "2 atoms", "note": "Its flat form's atoms differ in height by 1.3 Å, so that form isn't a level layer. A reacted structure lies 2.3 eV lower in r²SCAN+rVV10. Its own record lists doubts.", "r²SCAN+rVV10": 3.05, "PBEsol": 3.12, "rev-vdW-DF2": 2.93}, {"member": "3 atoms", "note": "Its flat form's atoms differ in height by 1.2 Å, so that form isn't a level layer. A reacted structure lies 3.1 eV lower in r²SCAN+rVV10. Its own record lists doubts.", "r²SCAN+rVV10": 2.67, "PBEsol": 2.66, "rev-vdW-DF2": 2.5}, {"member": "4 atoms", "note": "Its flat form's atoms differ in height by 1.2 Å, so that form isn't a level layer. A reacted structure lies 2.8 eV lower in r²SCAN+rVV10. Its own record lists doubts.", "r²SCAN+rVV10": 2.38, "PBEsol": 2.32, "rev-vdW-DF2": 2.23}, {"member": "5 atoms", "note": "Its flat form's atoms differ in height by 1.5 Å, so that form isn't a level layer. Its own record lists doubts.", "r²SCAN+rVV10": 2.21, "PBEsol": 2.3, "rev-vdW-DF2": 2.15}, {"member": "6 atoms", "note": "Its flat form's atoms differ in height by 1.1 Å, so that form isn't a level layer. A reacted structure lies 1.8 eV lower in r²SCAN+rVV10. Its own record lists doubts.", "r²SCAN+rVV10": 2.05, "PBEsol": 2.06, "rev-vdW-DF2": 1.95}], "agreement": {"margin": 0.04, "all methods": {"on_each_member's_sign": {"agree": 5, "disagree": 0}, "on_each_pair's_order": {"agree": 9, "disagree": 0, "too_close_to_tell": 1}}, "PBEsol against r²SCAN+rVV10": {"on_each_member's_sign": {"agree": 5, "disagree": 0}, "on_each_pair's_order": {"agree": 9, "disagree": 0, "too_close_to_tell": 1}, "mean_difference": 0.02, "mean_absolute_difference_as_percent_of_the_mean_size": 1.9, "mean_absolute_difference_in_changes_between_members_as_percent_of_their_mean_size": 15.4}, "rev-vdW-DF2 against r²SCAN+rVV10": {"on_each_member's_sign": {"agree": 5, "disagree": 0}, "on_each_pair's_order": {"agree": 10, "disagree": 0}, "mean_difference": -0.12, "mean_absolute_difference_as_percent_of_the_mean_size": 4.9, "mean_absolute_difference_in_changes_between_members_as_percent_of_their_mean_size": 11.0}}}]}